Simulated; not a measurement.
{"series": "Pairs of Ga on a site of Al with a defect on a site of Al in α-Al2O3, at the charge 0", "what_changes": "the partner", "about": "These values are gathered from the members' own records, and the series may have further members that aren't given here. A pair of members is compared in the methods that have both. The methods disagree on it if two put it in opposite orders, each by more than any stated margin, and it's otherwise too close to tell if one is within that margin. Signs are counted likewise. A percentage is null where the mean size is within the margin. Agreement between methods doesn't show that they're right.", "quantities": [{"quantity": "the relaxation volume, in Å³", "methods_and_checks": ["Plane-wave PAW DFT, from supercells' stresses, with each method on its own lattice. Against measurements, and as a share of their mean size, HSE06 missed the volumes of 12 dopants in Si, Ge, GaAs and diamond by 20% on average, the pressure shifts of 16 levels in Si, Ge, GaAs and InP by 19%, and the traceless dipoles of 6 defects in Si and diamond by 26%, with every clear sign right. Most of those levels' shifts are largely the band's own. No other host was checked, and so no oxide or nitride."], "members": [{"member": "La on a site of Al", "HSE06": 20.9, "DD-r²SCAN": 20.7, "r²SCAN": 21.2}, {"member": "Y on a site of Al", "HSE06": 16.2, "DD-r²SCAN": 15.9, "r²SCAN": 16.2}], "agreement": {"margin": 0.7, "all methods": {"on_each_member's_sign": {"agree": 2, "disagree": 0}, "on_each_pair's_order": {"agree": 1, "disagree": 0}}, "DD-r²SCAN against HSE06": {"on_each_member's_sign": {"agree": 2, "disagree": 0}, "on_each_pair's_order": {"agree": 1, "disagree": 0}, "mean_difference": -0.25, "mean_absolute_difference_as_percent_of_the_mean_size": 1.3, "mean_absolute_difference_in_changes_between_members_as_percent_of_their_mean_size": 2.1}, "r²SCAN against HSE06": {"on_each_member's_sign": {"agree": 2, "disagree": 0}, "on_each_pair's_order": {"agree": 1, "disagree": 0}, "mean_difference": 0.15, "mean_absolute_difference_as_percent_of_the_mean_size": 0.8, "mean_absolute_difference_in_changes_between_members_as_percent_of_their_mean_size": 6.4}}}]}